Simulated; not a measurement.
{"series": "Local modes of P_Te(-1) across hosts", "what_changes": "the host", "about": "These values are gathered from the members' own records, and the series may have further members that aren't given here. A pair of members is compared in the methods that have both. The methods disagree on it if two put it in opposite orders, each by more than any stated margin, and it's otherwise too close to tell if one is within that margin. Signs are counted likewise. A percentage is null where the mean size is within the margin. Agreement between methods doesn't show that they're right.", "quantities": [{"quantity": "the harmonic wavenumber of the highest local vibrational mode of the defect's light atoms and their neighbours, in cm⁻¹", "methods_and_checks": ["Plane-wave PAW DFT in VASP, by finite displacements, in cells of 64 to 224 sites. Each method relaxes the defect itself, on one fixed lattice. A mode counts as local only outside the host's phonon bands, so a defect with none may still vibrate faster than one whose mode lies in a gap between them. Another method's value is for the mode that is highest in r²SCAN, though it may not be that method's own highest. It's r²SCAN's value times their ratio, which may be from a smaller cell or fewer k-points. A small v is a vacancy. For modes of heavier atoms, r²SCAN passed a check against 45 measured lines in semiconductors, with none in an oxide. It found no mode for one. Its harmonic values of the rest were 2.0% off on average and 9% at worst, and its changes between defects in one host were 8% off, with the right sign in 269 of the 270 that were over 3%. HSE06 was about 2% off, and PBEsol and RPBE 3 to 4% too low."], "members": [{"member": "zinc-blende CdTe", "note": "In r²SCAN it lies 93% above the host's phonon bands. The light atom with the largest share is P (88%), which is nearest to Cd at 2.51 Å and Cd at 2.51 Å.", "r²SCAN": 305.0, "HSE06": 306.0, "PBEsol": 294.0, "RPBE": 304.0}, {"member": "zinc-blende ZnTe", "note": "In r²SCAN it lies 69% above the host's phonon bands. The light atom with the largest share is P (80%), which is nearest to Zn at 2.33 Å and Zn at 2.33 Å.", "r²SCAN": 343.0, "HSE06": 346.0, "PBEsol": 332.0, "RPBE": 343.0}], "agreement": {"margin": 10.0, "all methods": {"on_each_member's_sign": {"agree": 2, "disagree": 0}, "on_each_pair's_order": {"agree": 1, "disagree": 0}}, "HSE06 against r²SCAN": {"on_each_member's_sign": {"agree": 2, "disagree": 0}, "on_each_pair's_order": {"agree": 1, "disagree": 0}, "mean_difference": 2.0, "mean_absolute_difference_as_percent_of_the_mean_size": 0.6, "mean_absolute_difference_in_changes_between_members_as_percent_of_their_mean_size": 5.3}, "PBEsol against r²SCAN": {"on_each_member's_sign": {"agree": 2, "disagree": 0}, "on_each_pair's_order": {"agree": 1, "disagree": 0}, "mean_difference": -11.0, "mean_absolute_difference_as_percent_of_the_mean_size": 3.4, "mean_absolute_difference_in_changes_between_members_as_percent_of_their_mean_size": 0.0}, "RPBE against r²SCAN": {"on_each_member's_sign": {"agree": 2, "disagree": 0}, "on_each_pair's_order": {"agree": 1, "disagree": 0}, "mean_difference": -0.5, "mean_absolute_difference_as_percent_of_the_mean_size": 0.2, "mean_absolute_difference_in_changes_between_members_as_percent_of_their_mean_size": 2.6}}}]}